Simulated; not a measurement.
{"formula": "ScHf3Pd4", "space_group": "Pm", "property": "orbital make-up of the electronic states", "method": {"name": "r²SCAN, with Löwdin's projections of the states", "program": "our DFT code", "known_error": "In our tests on 61 crystals, our DFT code and VASP agreed within 0.05 eV on a centre and 1 point on a share nine times in ten, but another choice of orbitals often changes a share by 10 to 60% of itself, and typically moves a centre by 0.1 eV, or by 0.3 for an early metal's d and 0.7 for a metal's p."}, "notes": ["Our DFT code projects the states on free atoms' orbitals, made orthogonal by Löwdin's method, and our own script averages over energy, so counts and shares are approximate.", "A shell's centre is the mean energy of the middle 80% of its filled states, over all its element's atoms, and its marks are the means around their 10% and 90% points. Its count includes its share of the bonds, so a formally empty shell has one too.", "Energies are from the Fermi level, and states are counted down to −12 eV, or −17 for Sc 3d and Hf 5d. A shell may have gaps between its marks, so its centre is a mean and needn't be a level. Weight in a distant band can pull a mark far out, and the centre too.", "Densities of states are of both spins, and are converged to about 5%, except beside narrow peaks and in dips. Those at the Fermi level are averaged over about 0.1 eV, so beside a steep edge they take in its tail.", "The rest of the states lies in shells that aren't named, such as most elements' outer s, or in no orbital, as between the atoms. Most metals' empty p shells aren't projected on, so their neighbours' counts and shares take in part of that weight.", "The d shell of Sc is wide enough to take in part of the neighbours' states, so its weight in the filled states and at the Fermi level can be too high.", "These states are calculated without spin–orbit coupling, which would split Hf 5d."], "structure": {"cell": {"a": 5.241, "b": 4.46, "c": 6.356, "beta": 90.47}, "sites": [["Sc", "1a", 0, 0, 0], ["Hf", "1a", 0.2036, 0, 0.499], ["Hf", "1b", 0.4996, 0.5, 0.1372], ["Hf", "1b", 0.6976, 0.5, 0.634], ["Pd", "1a", 0.5064, 0, 0.8613], ["Pd", "1a", 0.6891, 0, 0.3574], ["Pd", "1b", 0.0121, 0.5, 0.2842], ["Pd", "1b", 0.1899, 0.5, 0.7716]], "relaxed_in": "r²SCAN", "starting_structure": "a guess, made by putting other elements into another crystal's structure, and relaxing or resizing it with learned potentials"}, "values": {"filled_shells": {"Sc 3d": {"electrons_per_atom": 1.7, "centre_eV": -2.26, "lower_mark_eV": -5.0, "upper_mark_eV": -0.2}, "Hf 5d": {"electrons_per_atom": 2.9, "centre_eV": -2.56, "lower_mark_eV": -5.2, "upper_mark_eV": -0.3}, "Pd 4d": {"electrons_per_atom": 9.2, "centre_eV": -4.08, "lower_mark_eV": -5.2, "upper_mark_eV": -2.8}}, "states_at_the_fermi_level_per_eV_per_atom": 0.74, "mean_states_per_eV_per_atom_in_ranges_from_the_fermi_level": {"−1.5 to 0 eV": 0.55, "−0.3 to 0 eV": 0.71, "0 to 0.3 eV": 0.67, "0 to 1.5 eV": 0.89}, "shares_at_the_fermi_level_percent": {"Hf 5d": 55, "Sc 3d": 15, "Pd 4d": 9, "the rest": 21}, "states_at_the_fermi_level_per_eV_per_atom_of_its_element": {"Sc 3d": 0.91, "Hf 5d": 1.08, "Pd 4d": 0.13}}, "ground_state": {"method": "r²SCAN", "program": "our DFT code", "energy_above_hull_meV_per_atom": 19, "magnetic_order": "none"}, "notes_on_the_results": {"notes": ["Within 1.5 eV of the Fermi level the density of states, per eV and atom and averaged over about 0.1 eV, is highest (1.34) at the upper end of that range. Within 1.5 eV of the Fermi level it is lowest (0.36) at the lower end of that range."]}, "run_times": {"this_property": ["Our DFT code, r²SCAN single point with density of states (8 atoms, 336 k-points, 2,145-point k-mesh for the density of states): 83 s on 16 vCPUs (AMD EPYC)."]}}